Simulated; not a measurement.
{"subject": "Diffusion of Ru along the Σ3 (112)[1-10] symmetric tilt boundary of Rh (fcc)", "series": ["Solutes and the host's own atoms diffusing along the Σ3 (112)[1-10] symmetric tilt boundary of Rh (fcc), in which the moving element changes", "Diffusion of Ru along grain boundaries of Rh (fcc), in which the boundary changes", "Diffusion of Ru along the Σ3 (112)[1-10] symmetric tilt boundary of metals, in which the host changes"], "method": "Plane-wave PAW r²SCAN, at a cutoff of 450 eV, with no spin–orbit coupling, zero-point energy, tunnelling or entropy. The periodic cell has 128 sites and one defect, 8.5 Å from its images. Its size is fixed, as are the atoms at its second boundary, 12.6 Å away. The perfect crystal's cell has 108 sites, and meshes that are about as dense. A learned potential proposed the defect's forms and the hops between them, some of several atoms at once, within about 4.5 Å of the boundary. An optimiser of ours then relaxed on r²SCAN's forces the forms that might be lowest, and the forms and saddles of the lowest routes, aiming at 0.03 eV/Å, on 5 k-points and with a Gaussian smearing of 0.25 eV. Those runs had no spin. It passed by those of the host's hops that the potential, corrected by the case's DFT results, put about 0.3 eV or more under their route's top. Hops in which atoms pass from site to site in a ring round the cell were left out. Each relaxed hop was traced from end to end, in steps that move no atom by more than about 1 Å, so a short one may have no points but its ends and its top. No frequencies were calculated. Each energy is a single point on 33 k-points, with a search for lower electronic states, extrapolated from a smearing of 0.15 eV. There the program solves a few k-points and interpolates to the rest, and the search's trials take a coarser mesh. The other methods are such single points on r²SCAN's deciding structures, on 33 k-points, scaled to their own volume of Rh: PBEsol (360 eV, lengths × 0.9943) and RPBE (360 eV, lengths × 1.0142). Lengths, charges and moments are r²SCAN's. A route is a chain of hops that carries Ru on without end, at least partly along the named direction, and its migration barrier is its highest point over that defect's lowest form. A guest and its vacancy or extra atom travel together, within about half the cell's width, so routes on which they part are left out. Each activation energy counts from the lowest state in its own cell, so where the boundary binds the mover it can have a higher one than the crystal and still carry more. An activation energy adds the cost of forming that defect from the lowest state of Ru in the same cell, with the host's atoms taken from or given to the perfect crystal.", "known_errors": "In random cases without a gap, a second search, twice as hard and on another potential, changed the easiest direction's value by 0.03 eV on average (2% of the mean value), and by over 0.1 eV in 4 of 32, and the other direction's by 0.02 eV on average (1% of the mean value), and by over 0.1 eV in 3 of 32. In tests, mostly of metals' grain boundaries, a new search in a cell of about twice the area changed the easiest direction's value by 0.15 eV on average (8% of the mean value), and by over 0.1 eV in 7 of 12, and the other direction's by 0.13 eV on average (6% of the mean value), and by over 0.1 eV in 3 of 11. One ordered boundary or interface at 0 K isn't a real one, which is more disordered and has many routes.", "lab_check": "This sort missed its lab check, of activation energies in metals. Differences between guests in one metal were off by 0.41 eV, or 148% of their measured size. Differences between metals' self-diffusion were off by 0.50 eV, or 54% of their measured size. Most guests' measurements are of the triple product, which includes segregation, and were compared with the route's top over the guest in the perfect crystal. The median of three of our higher-energy boundaries stood for a polycrystal. Each was taken in its easiest direction, though a real polycrystal needs the harder ones too.", "clean_boundary": {"method": "r²SCAN", "crystal": "fcc", "sigma": 3, "disorientation_deg": 60.0, "energy_J_m2": 0.969, "excess_volume_A": 0.21, "work_of_separation_J_m2": 4.25, "roomiest_hole_radius_A": 2.03, "roomiest_hole_radius_in_the_bulk_A": 1.9, "repeat_in_coincidence_cells": 1, "found_by": "A search of 2,551 trials on interatomic potentials, ranked by the learned PET-MAD, varied the grains' slide, the boundary's number of atoms and its repeat, at the crystal's composition. r²SCAN relaxed the lowest candidates, and this is the lowest of those that ended soundly, or the simplest that ties with it."}, "doubts": ["Some of these results are doubtful; see the notes after them."], "in_the_perfect_crystal": [{"defect": "Ru on a site", "searched": {"PET-MAD": {"starts": 5, "forms": 1}, "r²SCAN": {"forms": 1}}, "forms": [{"form": "A", "Ru": {"neighbours_A": {"Rh": [2.67, 2.67, 2.67, 2.67, 2.67, 2.67, 2.67, 2.67, 2.67, 2.67, 2.67, 2.67]}, "next_atom_beyond_those_A": 3.8, "Voronoi_volume_A3": 13.5, "from_the_nearest_Rh_site_A": 0.0, "Bader_charge_e": 0.25}, "over_the_lowest_form_eV": {"r²SCAN": 0.0}}], "lowest_form_over_the_lowest_state_of_Ru_here_eV": {"r²SCAN": 0.0, "PBEsol": 0.0, "RPBE": 0.0}}, {"defect": "Ru in place of Rh, with one Rh vacancy", "searched": {"PET-MAD": {"starts": 20, "forms": 5, "paths": 11}, "r²SCAN": {"forms": 5, "paths": 1}}, "forms": [{"form": "A", "Ru": {"neighbours_A": {"Rh": [2.66, 2.66, 2.66, 2.66, 2.67, 2.67, 2.68, 2.68, 2.68, 2.68, 2.69, 2.69]}, "next_atom_beyond_those_A": 3.79, "Voronoi_volume_A3": 13.6, "from_the_nearest_Rh_site_A": 0.02, "Bader_charge_e": 0.26}, "emptiest_Rh_site_before_it_was_emptied": {"neighbours_A": {"Rh": [2.69, 2.69, 2.69, 2.69, 2.69, 2.69, 2.69, 2.69, 2.69, 2.69, 2.69, 2.69]}, "next_atom_beyond_those_A": 3.8, "Voronoi_volume_A3": 13.7}, "nearest_atom_to_that_site_now_A": 2.64, "Ru_to_that_A": 5.35, "over_the_lowest_form_eV": {"r²SCAN": 0.0}}, {"form": "B", "Ru": {"neighbours_A": {"Rh": [2.66, 2.66, 2.66, 2.66, 2.67, 2.67, 2.67, 2.67, 2.69, 2.69, 2.69, 2.69]}, "next_atom_beyond_those_A": 3.8, "Voronoi_volume_A3": 13.5, "from_the_nearest_Rh_site_A": 0.02, "Bader_charge_e": 0.23}, "emptiest_Rh_site_before_it_was_emptied": {"neighbours_A": {"Rh": [2.69, 2.69, 2.69, 2.69, 2.69, 2.69, 2.69, 2.69, 2.69, 2.69, 2.69, 2.69]}, "next_atom_beyond_those_A": 3.8, "Voronoi_volume_A3": 13.7}, "nearest_atom_to_that_site_now_A": 2.64, "Ru_to_that_A": 3.78, "over_the_lowest_form_eV": {"r²SCAN": 0.02}}, {"form": "C", "Ru": {"neighbours_A": {"Rh": [2.67, 2.67, 2.67, 2.67, 2.67, 2.67, 2.67, 2.68, 2.68, 2.68, 2.69, 2.69]}, "next_atom_beyond_those_A": 3.8, "Voronoi_volume_A3": 13.5, "from_the_nearest_Rh_site_A": 0.0, "Bader_charge_e": 0.24}, "emptiest_Rh_site_before_it_was_emptied": {"neighbours_A": {"Rh": [2.69, 2.69, 2.69, 2.69, 2.69, 2.69, 2.69, 2.69, 2.69, 2.69, 2.69, 2.69]}, "next_atom_beyond_those_A": 3.8, "Voronoi_volume_A3": 13.7}, "nearest_atom_to_that_site_now_A": 2.64, "Ru_to_that_A": 4.65, "over_the_lowest_form_eV": {"r²SCAN": 0.05}}, {"form": "D", "Ru": {"neighbours_A": {"Rh": [2.63, 2.64, 2.64, 2.64, 2.66, 2.66, 2.66, 2.68, 2.68, 2.68, 2.68]}, "next_atom_beyond_those_A": 3.76, "Voronoi_volume_A3": 14.3, "from_the_nearest_Rh_site_A": 0.01, "Bader_charge_e": 0.25}, "emptiest_Rh_site_before_it_was_emptied": {"neighbours_A": {"Rh": [2.69, 2.69, 2.69, 2.69, 2.69, 2.69, 2.69, 2.69, 2.69, 2.69, 2.69, 2.69]}, "next_atom_beyond_those_A": 3.8, "Voronoi_volume_A3": 13.7}, "nearest_atom_to_that_site_now_A": 2.63, "Ru_to_that_A": 2.67, "over_the_lowest_form_eV": {"r²SCAN": 0.08}}], "lowest_form_over_the_lowest_state_of_Ru_here_eV": {"r²SCAN": 1.79, "PBEsol": 2.03, "RPBE": 1.68}, "main_hops": [{"hop": 1, "between_forms": ["D", "D"], "atoms_that_move_A": [["Ru", 2.66]], "Ru_at_the_top": {"neighbours_A": {"Rh": [2.44, 2.44, 2.44, 2.44, 2.88, 2.89, 2.9, 2.9]}, "next_atom_beyond_those_A": 3.53, "Voronoi_volume_A3": 17.0, "Bader_charge_e": 0.4, "moment_muB": 1.63}, "top_over_its_two_ends_eV": {"r²SCAN": [2.04, 2.04]}, "top_over_the_lowest_form_eV": {"r²SCAN": 2.12}}], "lowest_route_in_any_direction": {"hops_in_a_repeat": 4, "repeat_A": 2.69, "highest_hop": 1, "migration_barrier_eV": {"r²SCAN": 2.12, "PBEsol": 2.41, "RPBE": 2.08}}}, {"defect": "Ru as an interstitial, or on a site beside an interstitial Rh atom", "not_calculated": "The learned potential put this defect's forms, and any routes that it found, over 1 eV above another's."}], "at_the_boundary": [{"defect": "Ru on a site", "searched": {"PET-MAD": {"starts": 22, "forms": 6}, "r²SCAN": {"forms": 6}}, "forms": [{"form": "A", "Ru": {"height_A": 4.32, "neighbours_A": {"Rh": [2.64, 2.64, 2.64, 2.67, 2.67, 2.68, 2.68, 2.69, 2.69, 2.69, 2.7, 2.73]}, "next_atom_beyond_those_A": 3.71, "Voronoi_volume_A3": 13.6, "from_the_nearest_Rh_site_A": 0.01, "Bader_charge_e": 0.25}, "over_the_lowest_form_eV": {"r²SCAN": 0.0}}, {"form": "B", "Ru": {"height_A": 3.64, "neighbours_A": {"Rh": [2.64, 2.64, 2.65, 2.65, 2.66, 2.66, 2.66, 2.67, 2.67, 2.7, 2.7, 2.75]}, "next_atom_beyond_those_A": 3.73, "Voronoi_volume_A3": 13.5, "from_the_nearest_Rh_site_A": 0.01, "Bader_charge_e": 0.24}, "over_the_lowest_form_eV": {"r²SCAN": 0.06}}, {"form": "C", "Ru": {"height_A": 0.55, "neighbours_A": {"Rh": [2.58, 2.58, 2.61, 2.61, 2.62, 2.62, 2.63, 2.67, 2.68, 2.71]}, "next_atom_beyond_those_A": 3.46, "Voronoi_volume_A3": 14.2, "from_the_nearest_Rh_site_A": 0.02, "Bader_charge_e": 0.25}, "over_the_lowest_form_eV": {"r²SCAN": 0.1}}], "lowest_form_over_the_lowest_state_of_Ru_here_eV": {"r²SCAN": 0.0, "PBEsol": 0.0, "RPBE": 0.0}}, {"defect": "Ru in place of Rh, with one Rh vacancy", "searched": {"PET-MAD": {"starts": 148, "forms": 128, "paths": 214}, "r²SCAN": {"forms": 25, "paths": 13, "further_tops_looked_at": 3}}, "forms": [{"form": "A", "Ru": {"height_A": 1.36, "neighbours_A": {"Rh": [2.56, 2.56, 2.6, 2.62, 2.62, 2.63, 2.63, 2.68, 2.68, 2.69, 2.69]}, "next_atom_beyond_those_A": 3.7, "Voronoi_volume_A3": 13.5, "from_the_nearest_Rh_site_A": 0.01, "Bader_charge_e": 0.25}, "emptiest_Rh_site_before_it_was_emptied": {"height_A": 1.35, "neighbours_A": {"Rh": [2.59, 2.59, 2.64, 2.64, 2.64, 2.66, 2.66, 2.67, 2.67, 2.69, 2.69]}, "next_atom_beyond_those_A": 3.71, "Voronoi_volume_A3": 13.8}, "nearest_atom_to_that_site_now_A": 2.48, "Ru_to_that_A": 5.37, "over_the_lowest_form_eV": {"r²SCAN": 0.0}}, {"form": "B", "Ru": {"height_A": 4.29, "neighbours_A": {"Rh": [2.64, 2.64, 2.66, 2.67, 2.67, 2.68, 2.68, 2.7, 2.7, 2.7, 2.7, 2.74]}, "next_atom_beyond_those_A": 3.67, "Voronoi_volume_A3": 13.7, "from_the_nearest_Rh_site_A": 0.05, "Bader_charge_e": 0.26}, "emptiest_Rh_site_before_it_was_emptied": {"height_A": 1.35, "neighbours_A": {"Rh": [2.59, 2.59, 2.64, 2.64, 2.64, 2.66, 2.66, 2.67, 2.67, 2.69, 2.69]}, "next_atom_beyond_those_A": 3.71, "Voronoi_volume_A3": 13.8}, "nearest_atom_to_that_site_now_A": 2.48, "Ru_to_that_A": 5.26, "over_the_lowest_form_eV": {"r²SCAN": 0.03}}, {"form": "C", "Ru": {"height_A": 1.37, "neighbours_A": {"Rh": [2.53, 2.55, 2.55, 2.58, 2.59, 2.61, 2.62, 2.63, 2.67, 2.68]}, "next_atom_beyond_those_A": 3.68, "Voronoi_volume_A3": 13.8, "from_the_nearest_Rh_site_A": 0.04, "Bader_charge_e": 0.22}, "emptiest_Rh_site_before_it_was_emptied": {"height_A": 1.35, "neighbours_A": {"Rh": [2.59, 2.59, 2.64, 2.64, 2.64, 2.66, 2.66, 2.67, 2.67, 2.69, 2.69]}, "next_atom_beyond_those_A": 3.71, "Voronoi_volume_A3": 13.8}, "nearest_atom_to_that_site_now_A": 2.46, "Ru_to_that_A": 2.72, "over_the_lowest_form_eV": {"r²SCAN": 0.08}}, {"form": "D", "Ru": {"height_A": 0.55, "neighbours_A": {"Rh": [2.54, 2.57, 2.61, 2.61, 2.61, 2.62, 2.65, 2.67, 2.72]}, "next_atom_beyond_those_A": 3.26, "Voronoi_volume_A3": 15.3, "from_the_nearest_Rh_site_A": 0.13, "Bader_charge_e": 0.25, "moment_muB": 0.39}, "emptiest_Rh_site_before_it_was_emptied": {"height_A": 1.35, "neighbours_A": {"Rh": [2.59, 2.59, 2.64, 2.64, 2.64, 2.66, 2.66, 2.67, 2.67, 2.69, 2.69]}, "next_atom_beyond_those_A": 3.71, "Voronoi_volume_A3": 13.8}, "nearest_atom_to_that_site_now_A": 2.48, "Ru_to_that_A": 2.52, "over_the_lowest_form_eV": {"r²SCAN": 0.22}}, {"form": "E", "Ru": {"height_A": 1.32, "neighbours_A": {"Rh": [2.56, 2.58, 2.58, 2.58, 2.63, 2.65, 2.65, 2.68, 2.69, 2.7]}, "next_atom_beyond_those_A": 3.67, "Voronoi_volume_A3": 14.9, "from_the_nearest_Rh_site_A": 0.07, "Bader_charge_e": 0.23}, "emptiest_Rh_site_before_it_was_emptied": {"height_A": 0.53, "neighbours_A": {"Rh": [2.59, 2.59, 2.64, 2.64, 2.65, 2.65, 2.66, 2.69, 2.69, 2.72]}, "next_atom_beyond_those_A": 3.46, "Voronoi_volume_A3": 14.6}, "nearest_atom_to_that_site_now_A": 2.5, "Ru_to_that_A": 2.59, "over_the_lowest_form_eV": {"r²SCAN": 0.23}}, {"form": "F", "Ru": {"height_A": 1.96, "neighbours_A": {"Rh": [2.64, 2.66, 2.67, 2.68, 2.68, 2.68, 2.68, 2.69, 2.7, 2.71, 2.81]}, "next_atom_beyond_those_A": 3.65, "Voronoi_volume_A3": 14.7, "from_the_nearest_Rh_site_A": 0.05, "Bader_charge_e": 0.24}, "emptiest_Rh_site_before_it_was_emptied": {"height_A": 1.35, "neighbours_A": {"Rh": [2.59, 2.59, 2.64, 2.64, 2.64, 2.66, 2.66, 2.67, 2.67, 2.69, 2.69]}, "next_atom_beyond_those_A": 3.71, "Voronoi_volume_A3": 13.8}, "nearest_atom_to_that_site_now_A": 2.47, "Ru_to_that_A": 4.56, "over_the_lowest_form_eV": {"r²SCAN": 0.25}}, {"form": "G", "Ru": {"height_A": 2.04, "neighbours_A": {"Rh": [2.63, 2.63, 2.64, 2.64, 2.66, 2.67, 2.67, 2.67, 2.68, 2.69]}, "next_atom_beyond_those_A": 3.74, "Voronoi_volume_A3": 15.5, "from_the_nearest_Rh_site_A": 0.07, "Bader_charge_e": 0.25}, "emptiest_Rh_site_before_it_was_emptied": {"height_A": 0.53, "neighbours_A": {"Rh": [2.59, 2.59, 2.64, 2.64, 2.65, 2.65, 2.66, 2.69, 2.69, 2.72]}, "next_atom_beyond_those_A": 3.46, "Voronoi_volume_A3": 14.6}, "nearest_atom_to_that_site_now_A": 2.49, "Ru_to_that_A": 2.79, "over_the_lowest_form_eV": {"r²SCAN": 0.32}}, {"form": "H", "Ru": {"height_A": 0.53, "neighbours_A": {"Rh": [2.54, 2.54, 2.61, 2.62, 2.62, 2.64, 2.64, 2.67, 2.67]}, "next_atom_beyond_those_A": 3.42, "Voronoi_volume_A3": 15.8, "from_the_nearest_Rh_site_A": 0.03, "Bader_charge_e": 0.25}, "emptiest_Rh_site_before_it_was_emptied": {"height_A": 1.97, "neighbours_A": {"Rh": [2.66, 2.67, 2.67, 2.69, 2.69, 2.69, 2.69, 2.72, 2.72, 2.72, 2.77]}, "next_atom_beyond_those_A": 3.74, "Voronoi_volume_A3": 14.8}, "nearest_atom_to_that_site_now_A": 2.63, "Ru_to_that_A": 2.73, "over_the_lowest_form_eV": {"r²SCAN": 0.36}}, {"form": "I", "Ru": {"height_A": 2.03, "neighbours_A": {"Rh": [2.62, 2.62, 2.64, 2.64, 2.67, 2.67, 2.68, 2.68, 2.68, 2.72]}, "next_atom_beyond_those_A": 3.75, "Voronoi_volume_A3": 15.8, "from_the_nearest_Rh_site_A": 0.08, "Bader_charge_e": 0.24}, "emptiest_Rh_site_before_it_was_emptied": {"height_A": 0.53, "neighbours_A": {"Rh": [2.59, 2.59, 2.64, 2.64, 2.65, 2.65, 2.66, 2.69, 2.69, 2.72]}, "next_atom_beyond_those_A": 3.46, "Voronoi_volume_A3": 14.6}, "nearest_atom_to_that_site_now_A": 2.5, "Ru_to_that_A": 2.73, "over_the_lowest_form_eV": {"r²SCAN": 0.37}}], "lowest_form_over_the_lowest_state_of_Ru_here_eV": {"r²SCAN": 1.5, "PBEsol": 1.69, "RPBE": 1.4}, "main_hops": [{"hop": 1, "between_forms": ["G", "H"], "atoms_that_move_A": [["Ru", 2.79]], "Ru_at_the_top": {"height_A": 0.24, "neighbours_A": {"Rh": [2.54, 2.54, 2.6, 2.6, 2.61, 2.79, 2.79]}, "next_atom_beyond_those_A": 3.13, "Voronoi_volume_A3": 17.5, "Bader_charge_e": 0.31, "moment_muB": 1.29}, "top_over_its_two_ends_eV": {"r²SCAN": [0.69, 0.65]}, "top_over_the_lowest_form_eV": {"r²SCAN": 1.01}}, {"hop": 2, "between_forms": ["one that isn't listed", "one that isn't listed"], "atoms_that_move_A": [["Rh", 2.45]], "Rh_at_the_top": {"height_A": 0.41, "neighbours_A": {"Rh": [2.45, 2.53, 2.55, 2.57, 2.66, 2.77, 2.99], "Ru": [3.03]}, "next_atom_beyond_those_A": 3.29, "Voronoi_volume_A3": 17.2, "Bader_charge_e": 0.04}, "top_over_the_lowest_form_eV": {"r²SCAN": 1.12}}, {"hop": 3, "between_forms": ["one that isn't listed", "one that isn't listed"], "atoms_that_move_A": [["Rh", 2.31]], "Rh_at_the_top": {"height_A": 0.24, "neighbours_A": {"Ru": [2.35], "Rh": [2.54, 2.59, 2.68, 2.69, 2.96]}, "next_atom_beyond_those_A": 3.08, "Voronoi_volume_A3": 17.6, "Bader_charge_e": 0.03}, "top_over_the_lowest_form_eV": {"r²SCAN": 1.16}}, {"hop": 4, "between_forms": ["D", "one that isn't listed"], "atoms_that_move_A": [["Rh", 2.38]], "Rh_at_the_top": {"height_A": 0.2, "neighbours_A": {"Rh": [2.4, 2.51, 2.63, 2.7, 2.92], "Ru": [2.52]}, "next_atom_beyond_those_A": 3.11, "Voronoi_volume_A3": 17.5, "Bader_charge_e": 0.04}, "top_over_the_lowest_form_eV": {"r²SCAN": 1.17}}, {"hop": 5, "between_forms": ["D", "E"], "atoms_that_move_A": [["Ru", 2.47]], "Ru_at_the_top": {"height_A": 0.37, "neighbours_A": {"Rh": [2.43, 2.51, 2.52, 2.53, 2.67, 2.7]}, "next_atom_beyond_those_A": 3.01, "Voronoi_volume_A3": 16.9, "Bader_charge_e": 0.32, "moment_muB": 1.17}, "top_over_its_two_ends_eV": {"r²SCAN": [0.97, 0.97]}, "top_over_the_lowest_form_eV": {"r²SCAN": 1.19}}, {"hop": 6, "between_forms": ["I", "F"], "atoms_that_move_A": [["Rh", 2.47]], "Rh_at_the_top": {"height_A": 0.42, "neighbours_A": {"Rh": [2.46, 2.52, 2.56, 2.57, 2.66, 2.75]}, "next_atom_beyond_those_A": 3.04, "Voronoi_volume_A3": 17.3, "Bader_charge_e": 0.05}, "top_over_its_two_ends_eV": {"r²SCAN": [0.86, 0.98]}, "top_over_the_lowest_form_eV": {"r²SCAN": 1.23}}], "lowest_route_along_[1-10]": {"hops_in_a_repeat": 8, "repeat_A": {"[1-10]": 2.69, "[11-1]": 0.0}, "highest_hop": 5, "migration_barrier_eV": {"r²SCAN": 1.19, "PBEsol": 1.26, "RPBE": 1.14}}, "lowest_route_along_[11-1]": {"hops_in_a_repeat": 28, "repeat_A": {"[1-10]": 0.0, "[11-1]": 6.58}, "highest_hop": 6, "migration_barrier_eV": {"r²SCAN": 1.23, "PBEsol": 1.27, "RPBE": 1.13}}}, {"defect": "Ru as an interstitial, or on a site beside an interstitial Rh atom", "searched": {"PET-MAD": {"starts": 139, "forms": 25, "paths": 709}, "r²SCAN": {"forms": 8, "paths": 6, "further_tops_looked_at": 20}}, "forms": [{"form": "A", "Ru": {"height_A": 0.67, "neighbours_A": {"Rh": [2.3, 2.3, 2.37, 2.49, 2.49, 2.5, 2.5, 2.62, 2.78]}, "next_atom_beyond_those_A": 3.45, "Voronoi_volume_A3": 12.0, "from_the_nearest_Rh_site_A": 1.91, "Bader_charge_e": 0.26}, "over_the_lowest_form_eV": {"r²SCAN": 0.0}}, {"form": "B", "Ru": {"height_A": 1.65, "neighbours_A": {"Rh": [2.29, 2.47, 2.47, 2.49, 2.49, 2.67, 2.67, 2.71, 2.73, 2.74]}, "next_atom_beyond_those_A": 3.34, "Voronoi_volume_A3": 12.8, "from_the_nearest_Rh_site_A": 0.4, "Bader_charge_e": 0.26}, "Rh_atom_farthest_off_a_site": {"height_A": 0.31, "neighbours_A": {"Ru": [2.29], "Rh": [2.41, 2.41, 2.42, 2.42, 2.57, 2.59, 2.59]}, "next_atom_beyond_those_A": 3.23, "Voronoi_volume_A3": 12.6, "from_the_nearest_Rh_site_A": 1.9}, "Ru_to_that_A": 2.29, "host_atoms_well_off_their_sites": 1, "over_the_lowest_form_eV": {"r²SCAN": 0.11}}, {"form": "C", "Ru": {"height_A": 0.65, "neighbours_A": {"Rh": [2.36, 2.36, 2.43, 2.5, 2.55, 2.66, 2.8, 2.85]}, "next_atom_beyond_those_A": 2.98, "Voronoi_volume_A3": 13.9, "from_the_nearest_Rh_site_A": 0.73, "Bader_charge_e": 0.28}, "Rh_atom_farthest_off_a_site": {"height_A": 0.21, "neighbours_A": {"Rh": [2.32, 2.36, 2.45, 2.55, 2.56, 2.58, 2.8, 2.88], "Ru": [2.36]}, "next_atom_beyond_those_A": 3.28, "Voronoi_volume_A3": 12.9, "from_the_nearest_Rh_site_A": 1.66}, "Ru_to_that_A": 2.36, "host_atoms_well_off_their_sites": 1, "over_the_lowest_form_eV": {"r²SCAN": 0.3}}, {"form": "D", "Ru": {"height_A": 0.53, "neighbours_A": {"Rh": [2.61, 2.62, 2.62, 2.63, 2.64, 2.64, 2.65, 2.65, 2.69, 2.74]}, "next_atom_beyond_those_A": 3.27, "Voronoi_volume_A3": 14.5, "from_the_nearest_Rh_site_A": 0.08, "Bader_charge_e": 0.25}, "Rh_atom_farthest_off_a_site": {"height_A": 0.62, "neighbours_A": {"Rh": [2.33, 2.34, 2.36, 2.49, 2.49, 2.52, 2.52, 2.63, 2.84]}, "next_atom_beyond_those_A": 3.39, "Voronoi_volume_A3": 12.3, "from_the_nearest_Rh_site_A": 1.93}, "Ru_to_that_A": 4.45, "host_atoms_well_off_their_sites": 1, "over_the_lowest_form_eV": {"r²SCAN": 0.37}}, {"form": "E", "Ru": {"height_A": 0.38, "neighbours_A": {"Rh": [2.5, 2.54, 2.59, 2.61, 2.61, 2.62, 2.7, 2.76, 2.76, 2.78, 3.18, 3.19]}, "next_atom_beyond_those_A": 3.7, "Voronoi_volume_A3": 14.4, "from_the_nearest_Rh_site_A": 0.27, "Bader_charge_e": 0.24}, "Rh_atom_farthest_off_a_site": {"height_A": 0.62, "neighbours_A": {"Rh": [2.33, 2.34, 2.36, 2.49, 2.5, 2.53, 2.63, 2.8], "Ru": [2.5]}, "next_atom_beyond_those_A": 3.38, "Voronoi_volume_A3": 12.2, "from_the_nearest_Rh_site_A": 1.92}, "Ru_to_that_A": 2.5, "host_atoms_well_off_their_sites": 1, "over_the_lowest_form_eV": {"r²SCAN": 0.47}}], "lowest_form_over_the_lowest_state_of_Ru_here_eV": {"r²SCAN": 2.58, "PBEsol": 2.83, "RPBE": 2.34}, "main_hops": [{"hop": 1, "between_forms": ["A", "E"], "atoms_that_move_A": [["Rh", 2.12], ["Ru", 2.07]], "Ru_at_the_top": {"height_A": 0.11, "neighbours_A": {"Rh": [2.34, 2.37, 2.39, 2.53, 2.56, 2.62, 2.67]}, "next_atom_beyond_those_A": 3.03, "Voronoi_volume_A3": 13.9, "Bader_charge_e": 0.29}, "top_over_its_two_ends_eV": {"r²SCAN": [0.71, 0.24]}, "top_over_the_lowest_form_eV": {"r²SCAN": 0.71}}, {"hop": 2, "between_forms": ["D", "C"], "atoms_that_move_A": [["Rh", 2.02], ["Rh", 1.98], ["Ru", 0.8]], "Ru_at_the_top": {"height_A": 0.57, "neighbours_A": {"Rh": [2.55, 2.59, 2.61, 2.61, 2.62, 2.64, 2.64, 2.67, 2.72, 2.73]}, "next_atom_beyond_those_A": 3.47, "Voronoi_volume_A3": 14.4, "Bader_charge_e": 0.25}, "top_over_its_two_ends_eV": {"r²SCAN": [0.46, 0.53]}, "top_over_the_lowest_form_eV": {"r²SCAN": 0.83}}, {"hop": 3, "between_forms": ["D", "E"], "atoms_that_move_A": [["Rh", 2.23], ["Rh", 1.89], ["Rh", 1.84]], "Rh_at_the_top": {"height_A": 2.3, "neighbours_A": {"Rh": [2.33, 2.38, 2.43, 2.46, 2.54, 2.62]}, "next_atom_beyond_those_A": 2.96, "Voronoi_volume_A3": 14.2, "Bader_charge_e": 0.03}, "top_over_its_two_ends_eV": {"r²SCAN": [0.49, 0.4]}, "top_over_the_lowest_form_eV": {"r²SCAN": 0.86}}], "lowest_route_along_[1-10]": {"hops_in_a_repeat": 8, "repeat_A": {"[1-10]": 5.37, "[11-1]": 6.58}, "highest_hop": 3, "migration_barrier_eV": {"r²SCAN": 0.86, "PBEsol": 0.84, "RPBE": 0.79}}, "lowest_route_along_[11-1]": {"hops_in_a_repeat": 8, "repeat_A": {"[1-10]": 5.37, "[11-1]": 6.58}, "highest_hop": 3, "migration_barrier_eV": {"r²SCAN": 0.86, "PBEsol": 0.84, "RPBE": 0.79}}}], "result": {"in the perfect crystal": {"carried_in_r²SCAN_by": "Ru in place of Rh, with one Rh vacancy", "activation_energy_eV": {"r²SCAN": 3.91, "PBEsol": 4.44, "RPBE": 3.76}}, "along [1-10]": {"carried_in_r²SCAN_by": "Ru in place of Rh, with one Rh vacancy", "activation_energy_eV": {"r²SCAN": 2.7, "PBEsol": 2.96, "RPBE": 2.54}}, "along [11-1]": {"carried_in_r²SCAN_by": "Ru in place of Rh, with one Rh vacancy", "activation_energy_eV": {"r²SCAN": 2.73, "PBEsol": 2.96, "RPBE": 2.52}}, "segregation_energy_eV_negative_if_bound": {"r²SCAN": -0.02, "PBEsol": -0.02, "RPBE": -0.02}, "easiest_top_over_the_lowest_state_in_the_perfect_crystal_eV": {"r²SCAN": 2.67, "PBEsol": 2.93, "RPBE": 2.5}, "easiest_direction_less_the_perfect_crystal_eV": {"r²SCAN": -1.22, "PBEsol": -1.48, "RPBE": -1.23}, "agreement": "The methods agree on the sign. In r²SCAN, PBEsol and RPBE the activation energy is lower along the boundary. They span 0.26 eV, or 18% of the largest.", "with_the_segregation_energy_counted": {"about": "That difference plus the segregation energy is the change in the activation energy of the flux of Ru, while it's dilute and in equilibrium with the perfect crystal. A strongly bound one soon fills its sites, and then gains less.", "easiest_direction_less_the_perfect_crystal_eV": {"r²SCAN": -1.24, "PBEsol": -1.5, "RPBE": -1.25}, "agreement": "The methods agree on the sign. In r²SCAN, PBEsol and RPBE that flux has a lower activation energy along the boundary. They span 0.26 eV, or 17% of the largest."}, "log10_rates": {"about": "The common logarithm of (kT/h) exp(−E/kT), per second, with that activation energy as E. The prefactor is assumed, and entropies and correlation are left out, so it may be off by a few powers of ten.", "at_100_C": {"easiest direction": {"r²SCAN": -23.6, "PBEsol": -27.1, "RPBE": -21.1, "spread": 6.0}, "perfect crystal": {"r²SCAN": -39.9, "PBEsol": -47.1, "RPBE": -37.9, "spread": 9.2}}, "at_400_C": {"easiest direction": {"r²SCAN": -7.1, "PBEsol": -9.0, "RPBE": -5.7, "spread": 3.3}, "perfect crystal": {"r²SCAN": -16.1, "PBEsol": -20.1, "RPBE": -15.0, "spread": 5.1}}}}, "structures": {"of": "Ru in place of Rh, with one Rh vacancy, at the boundary, relaxed in r²SCAN", "cell_A": [[5.3749, 6.5829, 0.0], [-5.3749, 6.5829, 0.0], [0.0, 0.0, 25.2378]], "boundary_at_z_A": 12.62, "symbols": "Rh Rh Rh Rh Rh Rh Rh Rh Rh Rh Rh Rh Rh Rh Rh Rh Rh Rh Rh Rh Rh Rh Rh Rh Rh Rh Rh Rh Rh Rh Rh Rh Rh Rh Rh Rh Rh Rh Rh Rh Rh Rh Rh Rh Rh Rh Rh Rh Rh Rh Rh Rh Rh Rh Rh Rh Rh Rh Rh Rh Rh Rh Rh Rh Rh Rh Rh Rh Rh Rh Rh Rh Rh Rh Rh Rh Rh Rh Rh Rh Rh Rh Rh Rh Rh Rh Rh Rh Rh Rh Rh Rh Rh Rh Rh Rh Rh Rh Rh Rh Rh Rh Rh Rh Rh Rh Rh Rh Rh Rh Rh Rh Rh Rh Rh Rh Rh Rh Rh Rh Rh Rh Rh Rh Rh Rh Ru", "lowest_form_A": [[-2.02, 8.16, 0.53], [-0.67, 12.62, 1.35], [-2.02, 10.4, 1.97], [-2.02, 7.1, 23.27], [-0.67, 9.33, 23.89], [-2.02, 11.45, 24.7], [0.67, 1.58, 0.53], [2.02, 6.04, 1.35], [0.67, 3.81, 1.97], [0.67, 0.52, 23.27], [2.02, 2.74, 23.89], [0.67, 4.87, 24.7], [0.67, 8.16, 0.53], [2.02, 12.62, 1.35], [0.67, 10.4, 1.97], [0.67, 7.1, 23.27], [2.02, 9.33, 23.89], [0.67, 11.45, 24.7], [3.36, 8.16, 0.53], [4.7, 12.62, 1.35], [3.36, 10.4, 1.97], [3.36, 7.1, 23.27], [4.7, 9.33, 23.89], [3.36, 11.45, 24.7], [-0.67, 8.23, 2.82], [-2.02, 12.61, 3.65], [-0.67, 10.42, 4.36], [-2.02, 8.24, 5.16], [-0.67, 12.63, 5.97], [-2.02, 10.44, 6.68], [-0.67, 8.24, 7.48], [-2.02, 12.65, 8.3], [-0.68, 10.46, 8.99], [-2.02, 8.25, 9.82], [-0.68, 12.68, 10.69], [-0.68, 8.32, 12.09], [-0.69, 11.54, 13.14], [-2.02, 7.06, 13.91], [-0.68, 9.32, 14.59], [-2.02, 11.49, 15.42], [-0.67, 7.11, 16.22], [-2.02, 9.3, 16.94], [-0.67, 11.49, 17.74], [-2.02, 7.1, 18.54], [-0.67, 9.31, 19.27], [-2.02, 11.5, 20.07], [-0.67, 7.11, 20.89], [-2.02, 9.3, 21.59], [-0.67, 11.51, 22.42], [2.02, 1.65, 2.82], [0.67, 6.03, 3.65], [2.01, 3.84, 4.36], [0.67, 1.65, 5.16], [2.01, 6.05, 5.97], [0.66, 3.84, 6.68], [2.01, 1.66, 7.48], [0.67, 6.05, 8.31], [2.02, 3.88, 9.0], [0.66, 1.66, 9.82], [2.02, 6.1, 10.69], [0.68, 3.84, 11.25], [2.02, 1.74, 12.09], [2.03, 4.96, 13.14], [0.66, 0.51, 13.91], [2.02, 2.73, 14.59], [0.66, 4.9, 15.4], [2.01, 0.52, 16.22], [0.67, 2.72, 16.94], [2.01, 4.91, 17.74], [0.67, 0.52, 18.55], [2.02, 2.73, 19.27], [0.67, 4.92, 20.07], [2.01, 0.53, 20.89], [0.67, 2.72, 21.59], [2.01, 4.93, 22.42], [2.02, 8.23, 2.82], [0.67, 12.61, 3.65], [2.02, 10.42, 4.34], [0.67, 8.24, 5.16], [2.02, 12.63, 5.97], [0.68, 10.43, 6.68], [2.02, 8.24, 7.48], [0.68, 12.63, 8.31], [2.03, 10.44, 9.03], [0.68, 8.24, 9.82], [2.04, 12.63, 10.66], [0.66, 10.43, 11.25], [2.04, 8.41, 12.07], [2.05, 11.51, 13.08], [0.68, 7.09, 13.91], [2.01, 9.31, 14.58], [0.68, 11.48, 15.4], [2.01, 7.11, 16.23], [0.67, 9.3, 16.94], [2.02, 11.49, 17.75], [0.67, 7.1, 18.55], [2.01, 9.31, 19.27], [0.67, 11.5, 20.07], [2.02, 7.11, 20.89], [0.67, 9.3, 21.59], [2.02, 11.51, 22.42], [4.7, 8.23, 2.82], [3.36, 12.61, 3.65], [4.7, 10.42, 4.34], [3.36, 8.24, 5.16], [4.7, 12.63, 5.97], [3.36, 10.42, 6.69], [4.7, 8.24, 7.48], [3.36, 12.61, 8.32], [4.69, 10.44, 9.03], [3.36, 8.28, 9.83], [4.68, 12.63, 10.66], [4.68, 8.41, 12.07], [4.67, 11.51, 13.08], [3.36, 7.11, 13.91], [4.7, 9.31, 14.58], [3.36, 11.48, 15.39], [4.7, 7.11, 16.23], [3.36, 9.3, 16.94], [4.7, 11.49, 17.75], [3.36, 7.1, 18.55], [4.7, 9.31, 19.27], [3.36, 11.51, 20.07], [4.7, 7.11, 20.89], [3.36, 9.3, 21.59], [4.7, 11.51, 22.42], [-2.02, 10.42, 11.26]], "top_of_the_easiest_route_A": [[-2.02, 8.16, 0.53], [-0.67, 12.62, 1.35], [-2.02, 10.4, 1.97], [-2.02, 7.1, 23.27], [-0.67, 9.33, 23.89], [-2.02, 11.45, 24.7], [0.67, 1.58, 0.53], [2.02, 6.04, 1.35], [0.67, 3.81, 1.97], [0.67, 0.52, 23.27], [2.02, 2.74, 23.89], [0.67, 4.87, 24.7], [0.67, 8.16, 0.53], [2.02, 12.62, 1.35], [0.67, 10.4, 1.97], [0.67, 7.1, 23.27], [2.02, 9.33, 23.89], [0.67, 11.45, 24.7], [3.36, 8.16, 0.53], [4.7, 12.62, 1.35], [3.36, 10.4, 1.97], [3.36, 7.1, 23.27], [4.7, 9.33, 23.89], [3.36, 11.45, 24.7], [-0.68, 8.23, 2.82], [-2.02, 12.6, 3.65], [-0.68, 10.41, 4.34], [-2.03, 8.22, 5.16], [-0.69, 12.61, 5.96], [-2.03, 10.41, 6.7], [-0.7, 8.22, 7.5], [-2.04, 12.59, 8.31], [-0.71, 10.41, 9.05], [-2.03, 8.26, 9.89], [-0.72, 12.62, 10.65], [-0.67, 11.58, 13.1], [-1.95, 7.17, 13.81], [-0.61, 9.32, 14.66], [-2.0, 11.5, 15.41], [-0.65, 7.14, 16.22], [-1.99, 9.32, 16.95], [-0.65, 11.51, 17.76], [-2.0, 7.12, 18.55], [-0.66, 9.32, 19.28], [-2.0, 11.52, 20.08], [-0.66, 7.12, 20.89], [-2.01, 9.31, 21.59], [-0.67, 11.52, 22.42], [2.01, 1.64, 2.82], [0.66, 6.02, 3.65], [2.01, 3.83, 4.34], [0.66, 1.64, 5.16], [2.0, 6.03, 5.97], [0.66, 3.83, 6.68], [2.0, 1.64, 7.49], [0.65, 6.03, 8.31], [2.01, 3.84, 9.04], [0.63, 1.64, 9.78], [2.0, 6.04, 10.65], [0.65, 3.8, 11.27], [1.85, 1.63, 12.03], [2.1, 4.93, 13.04], [0.66, 0.52, 13.96], [2.06, 2.75, 14.53], [0.71, 4.92, 15.38], [2.05, 0.56, 16.21], [0.7, 2.74, 16.92], [2.03, 4.93, 17.75], [0.69, 0.54, 18.54], [2.03, 2.74, 19.27], [0.69, 4.93, 20.07], [2.03, 0.54, 20.88], [0.68, 2.72, 21.59], [2.02, 4.94, 22.42], [2.01, 8.23, 2.82], [0.66, 12.6, 3.65], [2.0, 10.42, 4.36], [0.65, 8.22, 5.16], [2.0, 12.62, 5.96], [0.65, 10.41, 6.69], [1.98, 8.21, 7.49], [0.64, 12.6, 8.3], [2.0, 10.42, 8.98], [0.61, 8.21, 9.85], [1.99, 12.62, 10.64], [0.68, 10.4, 11.26], [1.99, 8.29, 12.08], [2.03, 11.59, 13.15], [0.66, 7.12, 13.86], [2.04, 9.34, 14.58], [0.7, 11.52, 15.43], [2.02, 7.13, 16.22], [0.71, 9.32, 16.97], [2.04, 11.52, 17.74], [0.69, 7.12, 18.55], [2.04, 9.33, 19.29], [0.69, 11.52, 20.08], [2.02, 7.12, 20.89], [0.68, 9.31, 21.59], [2.02, 11.52, 22.42], [4.7, 8.23, 2.82], [3.35, 12.6, 3.65], [4.7, 10.41, 4.36], [3.34, 8.22, 5.17], [4.69, 12.62, 5.96], [3.34, 10.42, 6.68], [4.68, 8.23, 7.48], [3.34, 12.62, 8.3], [4.68, 10.43, 8.98], [3.32, 8.21, 9.8], [4.68, 12.65, 10.67], [3.34, 10.41, 11.27], [4.63, 8.29, 12.1], [4.72, 11.57, 13.14], [3.35, 7.08, 13.94], [4.72, 9.34, 14.58], [3.39, 11.52, 15.4], [4.72, 7.13, 16.24], [3.38, 9.32, 16.94], [4.73, 11.51, 17.73], [3.37, 7.12, 18.54], [4.72, 9.32, 19.27], [3.38, 11.52, 20.07], [4.72, 7.12, 20.88], [3.37, 9.31, 21.59], [4.71, 11.52, 22.42], [-1.35, 9.29, 12.25]]}, "notes_on_the_results": {"doubts": ["For Ru in place of Rh, with one Rh vacancy, in the perfect crystal: the final single point at its highest point in any direction is magnetic, which lowers it by 0.15 eV in r²SCAN, and it wasn't relaxed in that state."]}, "run_times": ["search for forms and paths on the learned potential PET-MAD, 23 runs (107 to 129 atoms): 2 to 3,655 s each on 8 vCPUs (AMD EPYC, Intel Xeon).", "search for forms and paths on the learned potential PET-MAD, 2 runs (127 to 129 atoms): 660 to 2,538 s each on 16 vCPUs (Intel Xeon).", "force constants on the learned potential PET-MAD, from which DFT's optimiser starts, 23 runs (127 to 129 atoms): 33 to 224 s each on 8 vCPUs (AMD EPYC, Intel Xeon).", "r²SCAN relaxations of forms, paths and saddles in the DFT code, 26 runs (127 to 129 atoms): 11 to 120 s each on one H100.", "r²SCAN single point, with a search for lower electronic states, in the DFT code, 26 runs (127 to 129 atoms): 48 to 81 s each on one H100.", "PBEsol stresses of the perfect crystal, for its lattice, in the DFT code (1 atoms): 6 s on 16 vCPUs (AMD EPYC).", "PBEsol single point, with a search for lower electronic states, in the DFT code, 10 runs (127 to 129 atoms): 21 to 28 s each on one H100.", "RPBE stresses of the perfect crystal, for its lattice, in the DFT code (1 atoms): 5 s on 16 vCPUs (AMD EPYC).", "RPBE single point, with a search for lower electronic states, in the DFT code, 10 runs (127 to 129 atoms): 22 to 34 s each on one H100.", "r²SCAN single point, with a search for lower electronic states, in the DFT code, 2 runs (108 to 128 atoms): 39 to 41 s each on one H200.", "PBEsol single point, with a search for lower electronic states, in the DFT code (128 atoms): 24 s on one H200.", "RPBE single point, with a search for lower electronic states, in the DFT code (128 atoms): 21 s on one H200.", "r²SCAN relaxations of forms, paths and saddles in the DFT code, 6 runs (107 to 108 atoms): 170 to 867 s each on 8 vCPUs (AMD EPYC, Intel Xeon).", "r²SCAN single point, with a search for lower electronic states, in the DFT code, 6 runs (107 to 108 atoms): 379 to 573 s each on 16 vCPUs (AMD EPYC, Intel Xeon).", "PBEsol single point, with a search for lower electronic states, in the DFT code, 5 runs (107 to 108 atoms): 139 to 651 s each on 8 vCPUs (AMD EPYC, Intel Xeon).", "RPBE single point, with a search for lower electronic states, in the DFT code, 5 runs (107 to 108 atoms): 259 to 715 s each on 8 vCPUs (AMD EPYC, Intel Xeon)."]}